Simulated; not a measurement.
{"property": "binding of a point defect to a dislocation", "host": "Cu", "host_structure": "fcc", "dislocation": "1/2⟨110⟩ 60° dislocation", "burgers_vector": "1/2⟨110⟩, 2.52 Å long", "line": "⟨110⟩", "glide_plane": "{111}", "defect": "interstitial O", "series": ["Interstitials at the 1/2⟨110⟩ 60° dislocation in Cu, by defect", "Interstitial O at the dislocations of Cu, by dislocation", "Interstitial O at the 1/2⟨110⟩ 60° dislocation in fcc elements, by host"], "definition": "The defect's energy in the perfect crystal less that at its best place found at the core, each over the same cell without it, so that a positive value means attraction. The defect is defined by the atoms added and removed, and may take any shape.", "cell": "A periodic cell of 630 atoms, 7.6 Å long along the line, has two straight dislocations of opposite sign. Each lies 22 Å from the nearest other, and the cell was strained to cancel its mean normal stresses across the line, which leaves shear stresses of up to 0.9 GPa. Like dislocations repeat every 38 Å on a glide plane, which makes a split or spread core narrower than a lone one. One dislocation takes the defect.", "method": "Plane-wave PAW DFT in our DFT code, at 0 K, with no vibrations or spin–orbit coupling. Every run has a cutoff of 330 eV (the middle of its fade, and below the program's default for many elements), with our DFT code's larger frozen core for Cu, and Gaussian smearing of 0.25 eV. PBEsol relaxed the structures, at its own lattice. The values in r²SCAN and RPBE are single points on those, scaled to each one's own volume. Each supercell's energy follows our DFT code's search for lower electronic states, magnetic ones included. The reference is a perfect supercell of 243 atoms with the same length along the line. Forces are under 0.02 eV/Å, with the atoms over 10 Å across the line from the defect held, on a 1×1×2 k-mesh that is shifted by a quarter step. Half-shifted meshes of 2×3×8 and 3×3×8 in the two cells, run from the same moments with no new search, change PBEsol's binding by -0.03 eV, which is added to each method's value. They also decide between places within 0.08 eV.", "search": "At the core the learned potential PET-MAD made 72 relaxations, from unlike hollows and other places and from random leaps. DFT relaxed 4 structures: the lowest of those. The perfect crystal was searched likewise, with 2 in DFT.", "known_errors": "This kind of calculation narrowly missed its check against measurements. r²SCAN gave 9 of 13 bindings within a factor of 1.5 (median error 18%), while H in Al, N in Fe, O in Ta and Ag in Al were 36 to 70% too weak. Differences between like cases had 13 of 16 signs right, but a median error of 53%, where 50% was allowed. That covers only the hosts Al, Fe, Ni, Cu, Ag, Ta and W. In a test with embedded-atom potentials, this cell bound a vacancy 15% more strongly in Al and 26% more strongly in Cu than a cell over twice as wide. In 5 DFT repeats, a line at least half as long again changed the binding by 0.015 eV (3%) on average. In 11 random cases, a search twice as wide and from another seed changed none by over 0.03 eV (3%). On nine bindings in Al, Cu, Mo and W, eight of them in smaller cells, r²SCAN in VASP differed by 0.012 eV (2%) on average, and by at most 0.035 eV (9%). On 27 in Al, Nb and Ta it differed by 0.029 eV (4%) on average, and most for Fe, whose moments differed too: by 0.12 eV (14%) in Ta, and by 0.23 eV in Nb, where our DFT code found no binding. In 58 tests of r²SCAN, PBEsol and RPBE on small cells, these settings gave forces within 0.5% of those at 600 eV with the default cores.", "binding_energy_eV": {"PBEsol": 0.62, "r²SCAN": 0.62, "RPBE": 0.52}, "agreement": "All find attraction. They span 0.10 eV, or 17% of their mean size.", "by_place": {"about": "PBEsol's binding at each unlike place that it relaxed, on the relaxations' mesh, plus the finer meshes' change of the best place's binding. So the other rows can be 0.1 eV off.", "columns": ["x from the core's middle (Å)", "y", "the clean site's volume (% over the crystal's)", "nearest atoms", "binding (eV)"], "rows": [[-2.4, 2.1, 4.4, "6 Cu at 1.95–2.13 Å", 0.62], [-1.9, 1.2, 2.2, "5 Cu at 1.90–2.16 Å", 0.48], [-2.3, 0.5, 1.5, "6 Cu at 1.90–2.23 Å", 0.44], [2.3, 0.4, 1.1, "6 Cu at 1.93–2.05 Å", 0.41]]}, "structures_in_PBEsol": {"about": "Of the main states. Atoms are given in Å from the guest, with z along the line, and at the core y normal to {111}. The crystal's nearest neighbours are 2.52 Å apart. An interstitial's clean site is the six nearest atoms of the clean cell. A Löwdin charge depends on its basis, and suits only a comparison of the two places.", "clean_core": {"atoms_unlike_the_crystal's_by_common_neighbour_analysis_in_2.52_ang_of_line": {"hcp": 6, "other": 5}}, "at_the_core": {"ang_from_the_core's_middle": 3.2, "side": "away from the extra half-plane (stretched)", "clean_site's_Voronoi_volume_percent_over_the_crystal's": 4.4, "nearest_atoms": "6 Cu at 1.95–2.13 Å", "host_atoms_that_moved_over_0.3_bonds": 0, "Lowdin_charge_e": -1.06, "moment_added_to_the_cell_muB": 0.0, "atoms": ["O 0.00 0.00 0.00", "Cu -1.14 -0.93 1.29", "Cu 0.76 1.26 -1.31", "Cu -1.06 -0.92 -1.41", "Cu 1.78 -0.87 -0.08", "Cu 0.74 1.26 1.37", "Cu -1.71 1.27 0.02", "Cu 1.57 -0.84 2.47", "Cu -0.89 -3.01 -0.11", "Cu 1.56 -0.84 -2.61", "Cu -1.63 1.24 -2.52", "Cu -0.11 3.26 0.11", "Cu -1.64 1.23 2.55", "Cu 3.04 1.25 0.08", "Cu 1.17 -2.94 1.13", "Cu -3.30 -0.74 -0.06", "Cu 1.16 -2.94 -1.39"]}, "in_the_perfect_crystal": {"nearest_atoms": "6 Cu at 1.95–1.96 Å", "host_atoms_that_moved_over_0.3_bonds": 0, "Lowdin_charge_e": -1.08, "moment_added_to_the_cell_muB": 0.0, "atoms": ["O 0.00 0.00 0.00", "Cu -0.81 -1.13 1.37", "Cu 0.80 1.14 1.37", "Cu -0.80 -1.14 -1.37", "Cu 0.81 1.13 -1.37", "Cu -1.60 1.13 0.00", "Cu 1.61 -1.13 -0.01", "Cu 1.48 -1.04 2.53", "Cu -1.47 1.04 -2.53", "Cu -1.48 1.04 2.53", "Cu 1.48 -1.04 -2.53", "Cu 0.00 -3.13 0.00", "Cu -2.95 -1.04 0.00", "Cu 0.00 3.13 0.00", "Cu 2.95 1.04 0.00"]}}, "run_times": ["PBEsol relaxation of the host alone in the dipole's cell, with a search for lower electronic states, in our DFT code (630 atoms): 127 s on one H100.", "a search of a defect's sites and shapes, with the learned potential PET-MAD, 2 runs (243 to 630 atoms): 378 to 504 s each on 16 vCPUs (AMD EPYC).", "PBEsol relaxation of the defect in the dipole's cell, with a search for lower electronic states, in our DFT code, 2 runs (631 atoms): 114 to 120 s each on one H200.", "PBEsol relaxation of the defect in the dipole's cell, with a search for lower electronic states, in our DFT code, 2 runs (631 atoms): 119 to 125 s each on one H100.", "PBEsol single point of the host alone in the dipole's cell, on a finer mesh, in our DFT code (630 atoms): 132 s on one H100.", "PBEsol single point of the defect in the dipole's cell, on a finer mesh, in our DFT code (631 atoms): 98 s on one H200.", "r²SCAN single point of the defect in the dipole's cell, with a search for lower electronic states, in our DFT code (631 atoms): 183 s on one H100.", "r²SCAN single point of the host alone in the dipole's cell, with a search for lower electronic states, in our DFT code (630 atoms): 168 s on one H200.", "RPBE single point of the defect in the dipole's cell, with a search for lower electronic states, in our DFT code (631 atoms): 392 s on one H200.", "RPBE single point of the host alone in the dipole's cell, with a search for lower electronic states, in our DFT code (630 atoms): 108 s on one H200.", "PBEsol relaxation of the host alone in the perfect supercell, with a search for lower electronic states, in our DFT code (243 atoms): 452 s on 16 vCPUs (AMD EPYC).", "PBEsol relaxation of the defect in the perfect supercell, with a search for lower electronic states, in our DFT code, 2 runs (244 atoms): 741 to 877 s each on 16 vCPUs (AMD EPYC).", "PBEsol single point of the host alone in the perfect supercell, on a finer mesh, in our DFT code (243 atoms): 25 s on one H100.", "PBEsol single point of the defect in the perfect supercell, on a finer mesh, in our DFT code (244 atoms): 20 s on one H200.", "r²SCAN single point of the defect in the perfect supercell, with a search for lower electronic states, in our DFT code (244 atoms): 1,037 s on 16 vCPUs (AMD EPYC).", "r²SCAN single point of the host alone in the perfect supercell, with a search for lower electronic states, in our DFT code (243 atoms): 711 s on 16 vCPUs (AMD EPYC).", "RPBE single point of the defect in the perfect supercell, with a search for lower electronic states, in our DFT code (244 atoms): 533 s on 16 vCPUs (AMD EPYC).", "RPBE single point of the host alone in the perfect supercell, with a search for lower electronic states, in our DFT code (243 atoms): 420 s on 16 vCPUs (AMD EPYC)."]}